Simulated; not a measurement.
{"formula": "Pb3P6O6N8", "space_group": "P-3", "property": "band gap", "method": {"name": "HSE06, without phonons or spin–orbit coupling, but for the values that name the coupling", "program": "dft", "known_error": "In our tests on 56 compounds of Tl, Pb or Bi, HSE06 without spin–orbit coupling missed the measured gap by 0.5 eV on average, and was usually too wide."}, "notes": ["The change that spin–orbit coupling makes to the gap is from HSE06 made self-consistent with it.", "In our tests on 16 gaps under 4 eV, HSE06 with the coupling was 0.2 eV narrower than measured on average, and it can be 1 eV narrower in an ionic crystal."], "structure": {"cell": {"a": 7.348, "c": 6.094}, "sites": [["Pb", "1a", 0, 0, 0], ["Pb", "2d", "1/3", "2/3", 0.1154], ["P", "6g", 0.1779, 0.399, 0.6091], ["O", "6g", 0.0777, 0.365, 0.8368], ["N", "2d", "1/3", "2/3", 0.58], ["N", "6g", 0.0271, 0.3313, 0.398]], "relaxed_in": "r²SCAN", "starting_structure": "a guess, made by putting other elements into another crystal's structure, and relaxing or resizing it with learned potentials"}, "values": {"band_gap_eV": 4.03, "gap_type": "indirect", "valence_top_at": "Γ", "conduction_bottom_at": "A", "least_direct_gap_eV": 4.06, "least_direct_gap_at": "A", "band_gap_with_spin_orbit_eV": 3.61, "least_direct_gap_with_spin_orbit_eV": 3.64}, "ground_state": {"method": "r²SCAN", "program": "dft", "energy_above_hull_meV_per_atom": 0, "band_gap_eV": 3.24, "band_gap_with_spin_orbit_eV": 2.81, "magnetic_order": "none"}, "run_times": {"this_property": ["HSE06 single point with band energies (23 atoms, 3×3×3 k-mesh, bands at 3 k-points): 22 s on 16 vCPUs (AMD EPYC).", "HSE06 single point (23 atoms, 18 k-points): 19 s on 16 vCPUs (Intel Xeon).", "HSE06+SOC single point (23 atoms, 18 k-points): 57 s on 16 vCPUs (AMD EPYC).", "Together these used 26 vCPU-minutes."]}}